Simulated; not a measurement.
{"material": "I4/mmm Pa(110) on P-6m2 InSe(0001)", "family": "metals on semiconductors and insulators", "design": {"substrate": "InSe P-6m2", "film": "Pa", "fit": 1}, "method": "One abrupt interface between two stoichiometric slabs in vacuum, at 0 K, with the film strained to the substrate. Indices are on the axes of each space group's standard setting. Each crystal was relaxed beforehand in r²SCAN+rVV10 in VASP. The learned potential PET-MAD ranked its faces and endings, and with D3 chose the arrangement, and but for magnetic metals and some other magnets set the film's thinning and inner displacements and each slab's far face, which DFT holds as they are. r²SCAN+rVV10 in our DFT code (PAW, 480 eV, dipole correction) relaxed up to 6 Å on each side of the interface, and the same atoms of each slab alone, for up to three pairs of endings. The values are those of the pair with the highest work of separation less the cost of its two cuts, which is the potential's less what the bare slabs gain in DFT. Band edges are those of the unstrained bulk crystals in HSE06, plus any spin–orbit shift from r²SCAN in VASP, lined up by the atoms' potentials in each slab's middle, and followed to the interface along any field there.", "check_against_measurements": {"summary": "The barriers were compared with published measurements on 249 pairs, whatever face was measured and with a pair's two barriers related by its measured gap, and were 0.45 eV off for electrons and 0.53 for holes (root mean square), with the largest misses on wide gaps. Their differences between two substrates under one metal beat predicting none, though for electrons only narrowly without the gaps of over 5 eV, but those between two metals on one substrate didn't: they were 0.44 eV off against 0.38, though 70% of those measured at 0.2 eV or more had the right sign. The works were compared with those of 62 pairs, mostly from liquid drops on ceramics or glass and then raised by 28% (the median by which the solid metals' calculated surface energies exceed their liquids' measured surface tensions), and were 0.76 J/m² too high on average, most of all on nitrides, SiC and diamond, and their differences were worse than predicting none (1.04 against 0.54 J/m²). The dipole is unchecked. Where two metals' barriers were calculated to differ by 0.65 eV or more, the measured difference was typically a third of that, so a ranking of metals is the calculation's, and may not hold in real contacts. The 25 electron barriers that were calculated at 0.6 eV or less, with 1.5 eV or more for holes, were 0.5 eV too low on average. About a fifth of the library was added after this comparison: most of its magnets, ordered alloys and semimetals, every crystal of over 24 atoms, and those with Pr, Nd or a noble gas. Eleven electron barriers with those metals, seven of them Cr's, were then 0.77 eV off, or 0.43 without Cr on BN, which was 2.2 eV too low. Three more were stopped unfinished.", "properties": {"electron barrier": {"bar": "missed, with an error in a change of substrate of 0.63 eV, against a bar of 0.40 and 1.31 for predicting no change", "least_change_taken_as_resolved": "0.65 eV"}, "hole barrier": {"bar": "missed, with an error in a change of substrate of 0.80 eV, against a bar of 0.40 and 1.71 for predicting no change", "least_change_taken_as_resolved": "0.8 eV"}}, "failed": {"a barrier's change between two metals on one substrate": "an error of 0.44 eV, against a bar of 0.40 and 0.38 for predicting no change", "work of separation": "an error in a change of 1.04 J/m², against a bar of 0.45 and 0.54 for predicting no change"}}, "known_limit": "Against measurements of liquid metals on crystals with a gap, this method's works of separation did worse than predicting no change. They are those of ideal, clean faces, and can be many times the measured ones, above all on diamond, SiC and nitrides.", "warnings": ["Nothing tests how far the two crystals would react in time, or whether this interface could be grown. Other faces, endings or oxygen contents can give very different values."], "caution": "Some of these results are doubtful; see the notes after them.", "substrate": {"formula": "InSe", "space_group": "P-6m2", "lattice_lengths_A": [4.026, 4.026, 16.891], "face": "(0001)", "cells_in_the_ending": 1, "outer_planes_before_relaxing": "Se, In at 1.3 Å", "on_the_relaxed_bare_face": "each element's outermost atom lies at a depth of 0.0 Å for Se and 1.3 Å for In", "hse06_gap_eV": 1.1, "r2scan_rvv10_gap_without_spin_orbit_coupling_eV": 0.79, "spin_orbit_coupling_included": true, "bare_ionisation_energy_eV": 5.66, "bare_electron_affinity_eV": 4.56}, "film": {"formula": "Pa", "space_group": "I4/mmm", "lattice_lengths_A": [3.911, 3.911, 3.18], "face": "(110)", "cells_in_the_ending": 1, "outer_planes_before_relaxing": "Pa, Pa at 2.8 Å", "note": "The lattice lengths are the unstrained crystal's, and the bare levels the strained film's.", "bare_work_function_eV": 3.82}, "fit": "7 cells of Pa(110) on 4 of InSe(0001), with [1-1-2] along [11-20], in 56.1 Å² and 99 atoms; the film is strained by −4.3% and −4.7% in the plane and +7.0% along its normal", "values": {"electron_barrier_eV": 0.97, "hole_barrier_eV": 0.13, "work_of_separation_J_per_m2": 1.53, "shortest_distance_across_A": 2.82, "interface_dipole_eV": -1.71}, "standard_errors": {"electron_barrier_eV": 0.2, "hole_barrier_eV": 0.2, "interface_dipole_eV": 0.2}, "definitions": {"electron_barrier_eV": "The substrate's conduction edge less the Fermi level.", "hole_barrier_eV": "The Fermi level less the substrate's valence edge.", "work_of_separation_J_per_m2": "The energy to part the interface into two relaxed slabs, with the film still strained.", "shortest_distance_across_A": "The shortest distance between an atom of the substrate and one of the film.", "interface_dipole_eV": "How far joining raises the film's levels against the substrate's, from where a common vacuum level puts them.", "standard_errors": "Rough allowances for tied endings, a field in a slab, charge in r²SCAN's bands or a semimetal's gap on the k-mesh. They aren't statistical, and leave out the method's own error."}, "search": ["the learned potential PET-MAD, with D3's dispersion, relaxed 32 placings, and has a work of separation of 1.73 J/m² for this one", "InSe ends, before relaxing and in one cell of its face, in Se, In at 1.3 Å"], "other_endings": [], "bonding": "shortest distance across 2.82 Å (Pa–Se, the film's atom first); contacts within 1.17 times their covalent radii and 0.7 Å of both atoms' shortest: Pa–Se 19.6 per nm² at 2.82–3.36 Å", "structure": {"cell_A": [[8.052, 0.0, 0.0], [-4.026, 6.973, 0.0], [0.0, 0.0, 60.48]], "symbols": "Se In In Se Se In In Se Se In In Se Se In In Se Se In In Se Se In In Se Se In In Se Se In In Se Se In In Se Se In In Se Se In In Se Se In In Se Se In In Se Se In In Se Se In In Se Se In In Se Pa Pa Pa Pa Pa Pa Pa Pa Pa Pa Pa Pa Pa Pa Pa Pa Pa Pa Pa Pa Pa Pa Pa Pa Pa Pa Pa Pa Pa Pa Pa Pa Pa Pa Pa", "substrate_atoms": 64, "positions_from_the_learned_potential_A": [[0.0, 0.01, 7.69], [0.0, 2.33, 8.96], [0.0, 2.32, 11.75], [0.0, 0.0, 13.02], [2.01, 1.16, 16.14], [0.0, 0.0, 17.41], [0.0, 0.0, 20.19], [2.01, 1.16, 21.46], [0.0, 0.0, 24.58], [0.0, 2.32, 25.85], [0.0, 2.32, 28.64], [0.0, 0.0, 29.91], [2.01, 1.16, 33.03], [4.03, 6.97, 34.33], [-1.98, 5.76, 36.42], [-0.06, 4.76, 38.43], [-2.01, 3.49, 7.69], [-2.01, 5.82, 8.96], [-2.01, 5.81, 11.75], [-2.01, 3.49, 13.02], [0.0, 4.65, 16.14], [-2.01, 3.49, 17.41], [-2.01, 3.49, 20.19], [0.0, 4.65, 21.46], [-2.01, 3.49, 24.58], [-2.01, 5.81, 25.85], [-2.01, 5.81, 28.64], [-2.01, 3.49, 29.91], [0.0, 4.65, 33.03], [6.04, 3.48, 34.35], [0.04, 2.31, 36.58], [1.96, 1.39, 38.73], [4.03, 0.01, 7.69], [4.03, 2.33, 8.96], [4.03, 2.32, 11.75], [4.03, -0.0, 13.02], [6.04, 1.16, 16.14], [4.03, -0.0, 17.41], [4.03, -0.0, 20.19], [6.04, 1.16, 21.46], [4.03, -0.0, 24.58], [4.03, 2.32, 25.85], [4.03, 2.32, 28.64], [4.03, -0.0, 29.91], [6.04, 1.16, 33.03], [4.02, 0.0, 34.29], [1.97, 5.91, 36.53], [4.23, 4.6, 38.3], [2.02, 3.49, 7.69], [2.02, 5.82, 8.96], [2.01, 5.81, 11.75], [2.01, 3.49, 13.02], [4.03, 4.65, 16.14], [2.01, 3.49, 17.41], [2.01, 3.49, 20.19], [4.03, 4.65, 21.46], [2.01, 3.49, 24.58], [2.01, 5.81, 25.85], [2.01, 5.81, 28.64], [2.01, 3.49, 29.91], [4.03, 4.65, 33.03], [2.01, 3.49, 34.34], [3.95, 2.25, 36.53], [5.92, 1.13, 38.7], [1.4, 3.78, 52.79], [2.6, 4.74, 49.86], [1.49, 3.73, 46.94], [2.34, 4.46, 43.84], [1.33, 0.44, 41.32], [0.82, 6.77, 52.79], [6.06, 0.75, 49.86], [0.92, 6.72, 46.94], [5.61, 0.26, 44.2], [0.85, 3.41, 40.8], [4.27, 2.78, 52.79], [5.48, 3.74, 49.86], [4.37, 2.73, 46.94], [5.05, 3.41, 44.14], [0.24, 6.64, 40.68], [3.7, 5.77, 52.79], [-3.15, 6.73, 49.86], [3.79, 5.72, 46.94], [-3.44, 6.41, 43.79], [3.81, 2.73, 40.54], [-0.9, 1.79, 52.79], [0.3, 2.75, 49.86], [-0.81, 1.74, 46.94], [0.01, 2.46, 44.27], [2.93, 5.82, 40.54], [-1.48, 4.78, 52.79], [-0.27, 5.73, 49.86], [-1.38, 4.72, 46.94], [-0.64, 5.34, 43.97], [6.6, 1.73, 41.43], [1.97, 0.79, 52.79], [3.18, 1.75, 49.86], [2.07, 0.74, 46.94], [2.94, 1.49, 43.89], [-2.08, 4.59, 40.71]], "relaxed_positions_A": [[0.0, 0.01, 7.69], [0.0, 2.33, 8.96], [0.0, 2.32, 11.75], [0.0, 0.0, 13.02], [2.01, 1.16, 16.14], [0.0, 0.0, 17.41], [0.0, 0.0, 20.19], [2.01, 1.16, 21.46], [0.0, 0.0, 24.58], [0.0, 2.32, 25.85], [0.0, 2.32, 28.64], [0.0, 0.0, 29.91], [2.01, 1.16, 33.03], [4.01, 6.97, 34.32], [-2.05, 5.9, 36.5], [-0.07, 4.65, 38.28], [-2.01, 3.49, 7.69], [-2.01, 5.82, 8.96], [-2.01, 5.81, 11.75], [-2.01, 3.49, 13.02], [0.0, 4.65, 16.14], [-2.01, 3.49, 17.41], [-2.01, 3.49, 20.19], [0.0, 4.65, 21.46], [-2.01, 3.49, 24.58], [-2.01, 5.81, 25.85], [-2.01, 5.81, 28.64], [-2.01, 3.49, 29.91], [0.0, 4.65, 33.03], [6.04, 3.5, 34.35], [-0.11, 2.3, 36.55], [1.98, 1.27, 38.33], [4.03, 0.01, 7.69], [4.03, 2.33, 8.96], [4.03, 2.32, 11.75], [4.03, 0.0, 13.02], [6.04, 1.16, 16.14], [4.03, 0.0, 17.41], [4.03, 0.0, 20.19], [6.04, 1.16, 21.46], [4.03, 0.0, 24.58], [4.03, 2.32, 25.85], [4.03, 2.32, 28.64], [4.03, 0.0, 29.91], [6.04, 1.16, 33.03], [4.03, 0.0, 34.33], [1.96, 5.82, 36.51], [4.07, 4.68, 38.28], [2.02, 3.49, 7.69], [2.02, 5.82, 8.96], [2.01, 5.81, 11.75], [2.01, 3.49, 13.02], [4.03, 4.65, 16.14], [2.01, 3.49, 17.41], [2.01, 3.49, 20.19], [4.03, 4.65, 21.46], [2.01, 3.49, 24.58], [2.01, 5.81, 25.85], [2.01, 5.81, 28.64], [2.01, 3.49, 29.91], [4.03, 4.65, 33.03], [2.01, 3.49, 34.33], [3.95, 2.37, 36.48], [5.84, 1.1, 38.35], [0.77, 3.66, 52.34], [1.97, 4.62, 49.41], [0.86, 3.61, 46.49], [2.02, 4.61, 43.6], [1.45, 0.63, 41.02], [0.19, 6.65, 52.34], [5.42, 0.64, 49.41], [0.29, 6.6, 46.49], [5.45, 0.63, 43.72], [0.86, 3.62, 40.86], [3.64, 2.67, 52.34], [4.85, 3.63, 49.41], [3.74, 2.62, 46.49], [4.88, 3.63, 43.64], [0.27, 6.62, 40.58], [3.07, 5.66, 52.34], [-3.78, 6.62, 49.41], [3.16, 5.61, 46.49], [-3.73, 6.58, 43.66], [3.77, 2.63, 40.49], [-1.53, 1.67, 52.34], [-0.33, 2.63, 49.41], [-1.44, 1.62, 46.49], [-0.28, 2.65, 43.69], [3.16, 5.65, 40.87], [-2.11, 4.66, 52.34], [-0.9, 5.62, 49.41], [-2.01, 4.61, 46.49], [-0.85, 5.61, 43.66], [6.59, 1.66, 41.05], [1.34, 0.68, 52.34], [2.55, 1.63, 49.41], [1.44, 0.63, 46.49], [2.62, 1.63, 43.66], [-2.01, 4.63, 40.6]], "largest_force_eV_per_A": 0.121}, "notes_on_the_results": {"warnings": ["The Fermi level has reached r²SCAN's own valence band, whose carriers hold it back, so the barriers are less sure. The edges are read just behind the relaxed atoms.", "The joined cell has rearranged, moving an atom of Se in InSe by 4.0 Å, and another search could end elsewhere.", "Relaxation hadn't settled in the joined cell (0.12 eV/Å)."]}, "run_times": ["structure search with the learned potential PET-MAD and D3 (99 atoms): 168 s on 16 vCPUs (AMD EPYC).", "r²SCAN+rVV10 potentials and edges of a bulk crystal in our DFT code (8 atoms): 7 s on 16 vCPUs (AMD EPYC).", "HSE06 band edges of a bulk crystal in our DFT code (8 atoms): 10 s on 16 vCPUs (AMD EPYC).", "r²SCAN+rVV10 relaxation of a slab in our DFT code, 5 runs (35 to 99 atoms): 321 to 6,048 s each on 16 vCPUs (AMD EPYC, Intel Xeon).", "r²SCAN+rVV10 single point of a slab in our DFT code (99 atoms): 1,440 s on 60 vCPUs (AMD EPYC).", "r²SCAN+rVV10 relaxation of a slab in our DFT code (64 atoms): 80 s on 16 vCPUs (Intel Xeon).", "r²SCAN+rVV10 single point of a slab in our DFT code (64 atoms): 166 s on 16 vCPUs (AMD EPYC).", "r²SCAN+rVV10 single point of a slab in our DFT code (35 atoms): 290 s on 16 vCPUs (AMD EPYC)."]}